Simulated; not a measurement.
{"subject": "Segregation of Ti to the Σ9 (111)/(-1-15)[1-10] asymmetric tilt boundary of Cu (fcc)", "series": ["Guests at the Σ9 (111)/(-1-15)[1-10] asymmetric tilt boundary of Cu (fcc), in which the guest changes", "Ti at the grain boundaries of Cu (fcc), in which the boundary changes", "Ti at the Σ9 (111)/(-1-15)[1-10] asymmetric tilt boundary of fcc metals, in which the host changes"], "method": "Plane-wave PAW r²SCAN, at a cutoff of 450 eV, with no spin–orbit coupling, zero-point energy or entropy. The periodic cell has 216 sites and one guest for every 1.00 nm² of the boundary, 7.6 Å from its images. Its size is fixed, and its second boundary, whose atoms are held, is 13.3 Å away. The learned potential PET-MAD proposed forms at the boundary from 36 starts. r²SCAN relaxed 7 of those forms, mostly the likeliest to be lowest. The perfect crystal, in a cell of 108 sites, was searched likewise. The starts had the guest both on sites and in holes, and an atom that it replaces goes to the perfect crystal. A guest beside a vacancy wasn't tried, and a large one may lie lower there. Relaxations ran to 0.015 eV/Å, looser than the program's default, on 3 k-points with a Gaussian smearing of 0.25 eV. Each energy is a single point on 24 k-points, at a smearing of 0.15 eV, with a search for lower electronic states, extrapolated to no smearing. In those the program solves a few k-points and interpolates to the rest, which isn't its default, and the search's trials take a coarser mesh. The other cells' meshes are about as dense. The other methods are such single points on r²SCAN's lowest structures, scaled to their own volume of Cu: PBEsol (360 eV, lengths × 0.9964) and RPBE (360 eV, lengths × 1.0269). Neighbours are an element's atoms up to 1.25 times as far as its nearest. A segregation energy is a form's energy less that of the guest's lowest form in the perfect crystal, so a negative one means that the boundary binds it. Whether the guest would dissolve or precipitate isn't tested.", "known_errors": "In our tests on 14 cases in metals, twice the area moved the lowest segregation energy by 0.04 eV on average (6% of the mean size, and at most 0.20 eV), and the change in the work of separation by 0.05 eV on average (5% of the mean size, and at most 0.39 eV). Harder searches on other potentials found a form over 0.05 eV lower, in the bulk or at the boundary, in none of 40 random cases, and on the faces in 1 of 40.", "lab_check": "This sort missed its lab check, of segregation energies in metals. Differences between guests' enthalpies in one metal were off by 0.43 eV, or 139% of their measured size. The median of three of our higher-energy boundaries stood for a polycrystal. Ours is the lowest site's energy at 0 K, while a measurement is made hot, and averages over many sites.", "clean_boundary": {"method": "r²SCAN", "crystal": "fcc", "sigma": 9, "disorientation_deg": 38.94, "energy_J_m2": 0.731, "excess_volume_A": 0.14, "work_of_separation_J_m2": 2.71, "roomiest_hole_radius_A": 1.91, "roomiest_hole_radius_in_the_bulk_A": 1.79, "repeat_in_coincidence_cells": 2, "found_by": "A search of 11,649 trials on interatomic potentials, ranked by the learned PET-MAD, varied the grains' slide, the boundary's number of atoms and its repeat, at the crystal's composition. r²SCAN relaxed the lowest candidates, and this is the lowest of those that ended soundly, or the simplest that ties with it. Another form lies within 3% of its energy. A candidate whose thin grains transformed to their middles fell lower, so this form is metastable in this cell."}, "in_the_perfect_crystal": [{"form": "in place of Cu", "r²SCAN": {"site_without_the_guest": {"neighbours": "12 Cu at a mean 2.53 Å", "Voronoi_volume_A3": 11.4}, "guest_to_neighbours_A": {"Cu": [2.57, 2.57, 2.57, 2.57, 2.57, 2.57, 2.57, 2.57, 2.57, 2.57, 2.57, 2.57]}, "guest_Voronoi_volume_A3": 12.0, "largest_move_of_the_host_A": 0.04, "guest_Bader_charge_e": 1.39, "guest_Hirshfeld_moment_muB": 0.0}, "PBEsol": {"guest_Hirshfeld_moment_muB": 0.0}, "RPBE": {"guest_Hirshfeld_moment_muB": 0.0}}], "at_the_boundary": [{"form": "in place of Cu, 1.1 Å from the plane (the roomiest site)", "such_places_per_nm2": 3.01, "r²SCAN": {"site_without_the_guest": {"neighbours": "13 Cu at a mean 2.64 Å", "Voronoi_volume_A3": 12.6}, "guest_to_neighbours_A": {"Cu": [2.55, 2.55, 2.57, 2.57, 2.65, 2.65, 2.67, 2.68, 2.76, 2.76, 2.82, 2.82, 2.88, 3.15]}, "guest_Voronoi_volume_A3": 13.2, "largest_move_of_the_host_A": 0.14, "guest_Bader_charge_e": 1.4, "guest_Hirshfeld_moment_muB": 0.0, "segregation_energy_eV": -0.33}, "PBEsol": {"guest_Hirshfeld_moment_muB": 0.0}, "RPBE": {"guest_Hirshfeld_moment_muB": 0.0}}, {"form": "in place of Cu, 1.0 Å from the plane", "such_places_per_nm2": 3.01, "r²SCAN": {"site_without_the_guest": {"neighbours": "13 Cu at a mean 2.64 Å", "Voronoi_volume_A3": 12.4}, "guest_to_neighbours_A": {"Cu": [2.51, 2.51, 2.54, 2.54, 2.62, 2.62, 2.66, 2.67, 2.79, 2.79, 2.8, 2.81, 2.96, 3.03]}, "guest_Voronoi_volume_A3": 12.9, "largest_move_of_the_host_A": 0.14, "guest_Bader_charge_e": 1.4, "guest_Hirshfeld_moment_muB": 0.0, "segregation_energy_eV": -0.26}}, {"form": "in place of Cu, 1.2 Å from the plane", "such_places_per_nm2": 3.01, "r²SCAN": {"site_without_the_guest": {"neighbours": "13 Cu at a mean 2.63 Å", "Voronoi_volume_A3": 12.3}, "guest_to_neighbours_A": {"Cu": [2.49, 2.53, 2.53, 2.55, 2.56, 2.65, 2.66, 2.76, 2.76, 2.77, 2.77, 2.83, 2.85]}, "guest_Voronoi_volume_A3": 12.9, "largest_move_of_the_host_A": 0.12, "guest_Bader_charge_e": 1.41, "guest_Hirshfeld_moment_muB": 0.0, "segregation_energy_eV": -0.24}}, {"form": "in place of Cu, 3.2 Å from the plane", "such_places_per_nm2": 3.01, "r²SCAN": {"site_without_the_guest": {"neighbours": "12 Cu at a mean 2.59 Å", "Voronoi_volume_A3": 12.1}, "guest_to_neighbours_A": {"Cu": [2.48, 2.52, 2.53, 2.55, 2.56, 2.66, 2.67, 2.7, 2.71, 2.75, 2.76, 2.8, 2.91]}, "guest_Voronoi_volume_A3": 12.8, "largest_move_of_the_host_A": 0.12, "guest_Bader_charge_e": 1.4, "guest_Hirshfeld_moment_muB": 0.0, "segregation_energy_eV": -0.24}}, {"form": "in place of Cu, 1.4 Å from the plane", "such_places_per_nm2": 3.01, "r²SCAN": {"site_without_the_guest": {"neighbours": "12 Cu at a mean 2.59 Å", "Voronoi_volume_A3": 12.1}, "guest_to_neighbours_A": {"Cu": [2.49, 2.53, 2.54, 2.56, 2.56, 2.64, 2.64, 2.72, 2.72, 2.8, 2.8, 2.83, 2.92]}, "guest_Voronoi_volume_A3": 13.0, "largest_move_of_the_host_A": 0.17, "guest_Bader_charge_e": 1.41, "guest_Hirshfeld_moment_muB": 0.0, "segregation_energy_eV": -0.21}}, {"form": "in place of Cu, 3.4 Å from the plane", "such_places_per_nm2": 3.01, "r²SCAN": {"site_without_the_guest": {"neighbours": "12 Cu at a mean 2.56 Å", "Voronoi_volume_A3": 11.9}, "guest_to_neighbours_A": {"Cu": [2.47, 2.53, 2.53, 2.55, 2.55, 2.64, 2.64, 2.68, 2.68, 2.68, 2.72, 2.72]}, "guest_Voronoi_volume_A3": 12.6, "largest_move_of_the_host_A": 0.17, "guest_Bader_charge_e": 1.4, "guest_Hirshfeld_moment_muB": 0.0, "segregation_energy_eV": -0.12}}, {"form": "in place of Cu, 0.4 Å from the plane (the tightest site)", "such_places_per_nm2": 3.01, "r²SCAN": {"site_without_the_guest": {"neighbours": "11 Cu at a mean 2.47 Å", "Voronoi_volume_A3": 11.0}, "guest_to_neighbours_A": {"Cu": [2.47, 2.47, 2.49, 2.49, 2.51, 2.51, 2.54, 2.54, 2.54, 2.61, 2.61]}, "guest_Voronoi_volume_A3": 11.8, "largest_move_of_the_host_A": 0.14, "guest_Bader_charge_e": 1.36, "guest_Hirshfeld_moment_muB": 0.0, "segregation_energy_eV": 0.33}}], "lowest_form": {"segregation_energy_eV": {"r²SCAN": -0.33, "PBEsol": -0.33, "RPBE": -0.26}, "agreement": "The methods agree on the sign. In r²SCAN, PBEsol and RPBE the boundary binds the guest. They span 0.07 eV, or 21% of the largest."}, "cohesion": {"method": "The cell is parted at the weakest cut that was found for the clean boundary (others may be as weak) by 13 Å of vacuum, with a dipole correction, and relaxed. The change in the work of separation is the guest's energy on the faces less that in its lowest form at the boundary (Rice and Wang's measure), so a positive one strengthens it and a negative one embrittles it. This is ideal brittle parting, with no plasticity, and it matters only as far as the guest gathers there. r²SCAN relaxed 4 of the potential's forms on the faces.", "lab_check": "This sort passed its lab check, of the sign of a guest's effect on cohesion in metals. Most of those measurements are loose, and the size of the change is unchecked.", "with_the_guest_in_its_lowest_form_on_or_just_under_either_face": {"form": "in place of Cu, 1.8 Å beneath the outermost plane of a face", "r²SCAN": {"site_without_the_guest": {"neighbours": "12 Cu at a mean 2.52 Å", "Voronoi_volume_A3": 11.2}, "guest_to_neighbours_A": {"Cu": [2.46, 2.46, 2.54, 2.54, 2.55, 2.55, 2.57, 2.57, 2.59, 2.6, 2.63, 2.73]}, "guest_Voronoi_volume_A3": 11.9, "largest_move_of_the_host_A": 0.14, "guest_Bader_charge_e": 1.39, "guest_Hirshfeld_moment_muB": 0.0, "change_in_work_function_eV": -0.05, "segregation_energy_eV": -0.15}, "PBEsol": {"guest_Hirshfeld_moment_muB": 0.0}, "RPBE": {"guest_Hirshfeld_moment_muB": 0.0}, "change_in_work_of_separation_eV_per_guest": {"r²SCAN": 0.18, "PBEsol": 0.17, "RPBE": 0.11}, "at_this_coverage": {"r²SCAN": {"J_m2": 0.03, "percent_of_the_clean_work": 1.1}}, "agreement": "The methods agree on the sign. In r²SCAN, PBEsol and RPBE it raises the work of separation of the boundary. They span 0.07 eV, or 39% of the largest."}, "with_the_guest_left_where_that_cut_finds_it": {"form": "in place of Cu, 0.2 Å beyond the outermost plane of a face", "r²SCAN": {"site_without_the_guest": {"neighbours": "9 Cu at a mean 2.52 Å"}, "guest_to_neighbours_A": {"Cu": [2.56, 2.56, 2.59, 2.59, 2.59, 2.59, 2.65, 2.66, 2.66]}, "largest_move_of_the_host_A": 0.09, "guest_Bader_charge_e": 1.29, "guest_Hirshfeld_moment_muB": 0.81, "change_in_work_function_eV": -0.08, "segregation_energy_eV": 0.24}, "PBEsol": {"guest_Hirshfeld_moment_muB": 0.0}, "RPBE": {"guest_Hirshfeld_moment_muB": 0.6}, "change_in_work_of_separation_eV_per_guest": {"r²SCAN": 0.57, "PBEsol": 0.59, "RPBE": 0.64}, "at_this_coverage": {"r²SCAN": {"J_m2": 0.09, "percent_of_the_clean_work": 3.4}}, "agreement": "The methods agree on the sign. In r²SCAN, PBEsol and RPBE it raises the work of this parting, which isn't the easiest. They span 0.07 eV, or 11% of the largest."}}, "structure": {"about": "The lowest form at the boundary, relaxed in r²SCAN, in Å, from the guest outwards. The boundary is normal to z.", "cell": [[7.585, 0.0, 0.0], [0.0, 13.138, 0.0], [0.0, 6.147, 25.054]], "atoms": "Ti 0.00 0.00 0.00; Cu -2.55 -0.04 0.01; Cu 2.55 -0.04 0.00; Cu -1.29 2.16 -0.51; Cu 1.29 2.16 -0.51; Cu -1.27 -2.28 -0.45; Cu 1.28 -2.28 -0.44; Cu -1.28 -1.48 1.82; Cu 1.29 -1.48 1.82; Cu 1.27 0.61 -2.38; Cu -1.28 0.61 -2.37; Cu -1.28 0.91 2.34; Cu 1.27 0.91 2.34; Cu 0.00 -1.54 -2.44; Cu 0.00 2.81 1.42; Cu 0.00 2.84 -2.52; Cu 2.53 -1.53 -2.44; Cu -2.53 -1.53 -2.45; Cu 0.00 -0.71 3.85; Cu 2.53 2.84 1.44; Cu -2.53 2.84 1.44; Cu -3.79 2.11 -0.49; Cu 0.00 4.38 -0.50; Cu -1.27 -3.98 1.45; Cu 1.27 -3.98 1.45; Cu -3.79 -2.26 -0.45; Cu -3.79 -1.47 1.82; Cu 0.01 -4.44 -0.56; Cu 3.79 0.60 -2.37; Cu 0.00 -3.10 3.30; Cu 3.79 0.92 2.33; Cu 2.54 2.85 -2.53; Cu -2.54 2.85 -2.53; Cu -2.53 -0.71 3.87; Cu 2.54 -0.71 3.87; Cu -0.01 1.34 -4.49; Cu 1.26 -3.73 -2.55; Cu -1.26 -3.73 -2.55; Cu 1.26 -0.83 -4.50; Cu -1.27 -0.83 -4.50; Cu -0.01 1.63 4.54; Cu 1.25 3.39 3.42; Cu -1.27 3.39 3.42; Cu -2.53 4.39 -0.51; Cu 2.54 4.39 -0.51; Cu -2.53 -4.45 -0.56; Cu 2.54 -4.45 -0.56; Cu -2.54 -3.11 3.31; Cu 2.54 -3.11 3.31; Cu 2.53 1.34 -4.50; Cu -2.54 1.34 -4.49; Cu 1.26 5.02 1.58; Cu -1.27 5.02 1.58; Cu 2.52 1.64 4.54; Cu -2.54 1.63 4.54; Cu 0.00 -3.02 -4.57; Cu -3.79 -3.97 1.44; Cu 1.26 5.05 -2.53; Cu -1.27 5.05 -2.53; Cu -3.79 -3.72 -2.55; Cu 1.26 3.56 -4.56; Cu -1.27 3.56 -4.56; Cu 3.79 -0.83 -4.50; Cu 1.26 -2.41 5.30; Cu -1.27 -2.41 5.30; Cu 2.52 -3.01 -4.56; Cu -2.53 -3.01 -4.56; Cu 1.26 -0.01 5.94; Cu -1.27 -0.01 5.94; Cu 3.78 3.39 3.42; Cu 0.00 -5.99 2.13; Cu 0.00 -5.95 -2.50; Cu 3.79 5.02 1.58; Cu -0.01 -0.11 -6.57; Cu -1.26 -6.55 -0.29; Cu 1.27 -6.55 -0.29; Cu 1.26 -4.96 4.33; Cu -1.27 -4.96 4.32; Cu 3.79 5.06 -2.54; Cu 0.00 4.17 5.39; Cu -2.53 -5.99 2.14; Cu 2.53 -5.99 2.14; Cu 3.79 3.56 -4.57; Cu 2.53 -5.95 -2.50; Cu -2.53 -5.94 -2.50; Cu 3.79 -2.41 5.31; Cu 1.26 2.07 -6.57; Cu -1.27 2.07 -6.57; Cu 2.52 -0.11 -6.57; Cu -2.54 -0.11 -6.57; Cu 1.26 -5.21 -4.58; Cu -1.27 -5.21 -4.58; Cu 3.79 -0.01 5.95; Cu -1.26 5.79 3.89; Cu 1.27 5.79 3.89; Cu 1.26 -2.30 -6.59; Cu -1.27 -2.30 -6.58; Cu 1.26 2.42 6.59; Cu -1.28 2.42 6.59; Cu 2.52 4.17 5.39; Cu -2.53 4.17 5.39; Cu -0.01 -1.68 7.34; Cu -3.79 -6.55 -0.29; Cu 3.79 -4.96 4.35; Cu -0.01 -4.19 6.46; Cu 3.79 2.07 -6.58; Cu -0.01 4.27 -6.63; Cu 3.79 -5.21 -4.58; Cu 3.79 -2.30 -6.58; Cu -3.79 5.79 3.89; Cu 2.52 -1.68 7.34; Cu -2.53 -1.68 7.34; Cu 3.78 2.42 6.60; Cu -0.01 0.75 7.99; Cu -0.01 -4.49 -6.65; Cu 2.52 -4.19 6.46; Cu -2.54 -4.19 6.46; Cu 2.52 4.27 -6.63; Cu -2.53 4.27 -6.63; Cu 2.52 -4.49 -6.65; Cu 2.52 0.75 7.99; Cu -2.54 -4.49 -6.65; Cu -2.54 0.75 7.99; Cu -0.01 -7.38 -4.61; Cu -0.01 -1.60 -8.60; Cu 1.25 0.62 -8.65; Cu -1.28 0.62 -8.65; Cu 0.00 6.57 5.92; Cu 1.26 4.92 7.44; Cu -1.27 4.92 7.44; Cu 2.52 -7.38 -4.61; Cu -2.53 -7.38 -4.61; Cu -0.01 2.77 -8.63; Cu 2.52 -1.60 -8.60; Cu -2.54 -1.60 -8.60; Cu -0.01 3.15 8.63; Cu 2.52 6.57 5.92; Cu -2.53 6.57 5.92; Cu 1.25 -3.45 8.51; Cu -1.28 -3.45 8.51; Cu 2.51 2.77 -8.64; Cu -2.54 2.77 -8.64; Cu 3.78 0.62 -8.65; Cu 1.26 -6.65 -6.69; Cu -1.27 -6.65 -6.69; Cu 2.51 3.15 8.63; Cu 1.25 -0.88 9.40; Cu -1.27 -0.88 9.41; Cu -2.54 3.15 8.63; Cu 1.25 -3.78 -8.69; Cu -1.28 -3.78 -8.69; Cu 3.79 4.92 7.44; Cu 3.78 -3.45 8.51; Cu 3.79 -6.65 -6.69; Cu 3.78 -0.88 9.41; Cu 3.78 -3.78 -8.69; Cu 1.25 1.45 10.07; Cu -1.28 1.45 10.07; Cu -0.01 -5.91 -8.82; Cu 1.25 -0.90 -10.60; Cu -1.28 -0.90 -10.60; Cu -0.01 -2.67 10.46; Cu 3.78 1.45 10.07; Cu 1.25 7.29 7.99; Cu -1.27 7.29 7.99; Cu -0.02 1.22 -10.83; Cu 2.52 -5.91 -8.82; Cu -2.54 -5.91 -8.82; Cu 2.52 -2.67 10.46; Cu -2.54 -2.67 10.46; Cu -0.02 -3.08 -10.69; Cu -0.01 5.69 9.58; Cu 2.51 1.22 -10.83; Cu -2.54 1.22 -10.83; Cu 1.25 3.43 -10.66; Cu -1.28 3.43 -10.66; Cu 3.78 -0.90 -10.60; Cu 1.25 3.84 10.61; Cu -1.28 3.84 10.61; Cu 2.51 -3.08 -10.69; Cu -2.54 -3.08 -10.69; Cu 2.52 5.69 9.58; Cu -2.54 5.69 9.58; Cu 3.78 7.29 7.99; Cu -0.02 -0.15 11.63; Cu 3.78 3.43 -10.66; Cu 2.51 -0.15 11.63; Cu -2.54 -0.15 11.63; Cu 3.78 3.84 10.61; Cu 1.25 -8.14 -8.68; Cu -1.28 -8.14 -8.68; Cu -0.02 2.23 12.11; Cu 1.25 -5.27 -11.12; Cu -1.28 -5.27 -11.12; Cu 3.78 -8.15 -8.68; Cu 2.51 2.23 12.11; Cu -2.54 2.23 12.11; Cu 1.25 -2.10 12.44; Cu -1.28 -2.10 12.44; Cu -0.02 8.07 10.02; Cu 3.78 -5.27 -11.12; Cu -0.02 -7.43 -10.72; Cu 2.51 8.07 10.02; Cu -2.55 8.07 10.02; Cu 3.78 -2.10 12.44; Cu 2.51 -7.43 -10.72; Cu -2.54 -7.43 -10.72; Cu -0.02 4.73 12.46; Cu 2.51 4.73 12.46; Cu -2.54 4.73 12.46; Cu 1.25 6.74 11.79; Cu -1.28 6.74 11.79; Cu 3.78 6.74 11.79; Cu -0.02 8.87 12.32; Cu 2.51 8.87 12.32; Cu -2.54 8.87 12.32"}, "run_times": ["relaxations with the learned potential PET-MAD, which propose the guest's sites, 3 runs (108 to 216 atoms): 96 to 372 s each on 16 vCPUs (AMD EPYC, Intel Xeon).", "r²SCAN relaxation, 4 runs (108 to 109 atoms): 95 to 452 s each on 8 vCPUs (AMD EPYC).", "r²SCAN single point, with a search for lower electronic states, in the DFT code, 2 runs (108 atoms): 354 to 633 s each on 16 vCPUs (AMD EPYC).", "PBEsol stresses of the perfect crystal, for its lattice, in the DFT code (1 atoms): 4 s on 16 vCPUs (AMD EPYC).", "PBEsol single point, with a search for lower electronic states, in the DFT code, 2 runs (108 atoms): 319 to 601 s each on 8 vCPUs (AMD EPYC).", "RPBE stresses of the perfect crystal, for its lattice, in the DFT code (1 atoms): 5 s on 16 vCPUs (AMD EPYC).", "RPBE single point, with a search for lower electronic states, in the DFT code, 2 runs (108 atoms): 466 to 1,300 s each on 8 vCPUs (AMD EPYC).", "r²SCAN relaxation (216 atoms): 10 s on one H200.", "r²SCAN relaxation, 9 runs (216 atoms): 418 to 2,011 s each on 16 vCPUs (AMD EPYC, Intel Xeon).", "r²SCAN single point, with a search for lower electronic states, in the DFT code, 2 runs (216 atoms): 71 to 88 s each on one H200.", "r²SCAN single point, with a search for lower electronic states, in the DFT code, 10 runs (216 atoms): 47 to 72 s each on one H100.", "PBEsol single point, with a search for lower electronic states, in the DFT code, 3 runs (216 atoms): 30 to 41 s each on one H100.", "PBEsol single point, with a search for lower electronic states, in the DFT code (216 atoms): 782 s on 16 vCPUs (AMD EPYC).", "RPBE single point, with a search for lower electronic states, in the DFT code, 3 runs (216 atoms): 42 to 76 s each on one H100.", "RPBE single point, with a search for lower electronic states, in the DFT code, 2 runs (216 atoms): 25 to 34 s each on one H200.", "r²SCAN relaxation, 5 runs (216 atoms): 18 to 29 s each on one H100.", "PBEsol single point, with a search for lower electronic states, in the DFT code (216 atoms): 34 s on one H200."]}